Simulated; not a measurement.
{"material": "I4/m Ba₂CaWO₆(101) on P-3m1 GeSb₄Te₇(0001)", "family": "junctions of semiconductors and insulators", "design": {"substrate": "GeSb4Te7", "film": "Ba2CaWO6", "fit": 1}, "method": "Our DFT code. r²SCAN+rVV10 with PAW at 480 eV and a dipole correction, on two stoichiometric slabs that meet at one interface, in vacuum. A metal's slab is about 12 Å thick, and another's about 18 to 22 Å, or less in the densest crystals. The learned potential PET-MAD, with D3, thins the strained film, relaxes each slab's far face, and searches the placings of a few stored endings. It moves a magnetic metal, and some other magnets, only as a whole, and those thin as a usual metal does. For up to three pairs of endings, DFT then relaxes up to 6 Å on each side of the interface, with the rest of the film rigid, and the same atoms of each slab alone. The values are those of the pair with the highest work of separation less the cost of its two cuts, which is the potential's less what the bare slabs gain in DFT. Band edges are the unstrained bulk crystals' in HSE06, plus spin–orbit shifts from r²SCAN in VASP where an element is as heavy as Cu (in a magnet, only with Se, Br, Te or I). They are lined up by the atoms' potentials in each slab's middle, and followed to the interface along any field there. Where a metal's carriers enter r²SCAN's own bands, they are read just behind the relaxed atoms. The crystals were relaxed once beforehand in VASP's r²SCAN+rVV10, and PET-MAD ranked their faces.", "check_against_measurements": {"summary": "The valence offsets were compared with published measurements on 103 pairs, whatever face was measured, and the conduction offsets on 40, many of them derived from measured gaps. They were 0.91 and 0.93 eV off (root mean square). Half of the valence offsets were within 0.38 eV, but 19 missed by over 1 eV, and the worst by 3.9 eV. Sorted afterwards, those with a face that is said to be made neutral by a partly filled plane, or with a warning of a field, did no better than predicting no change, and those with a gap of over 6 eV were about 1.2 eV off. The work and the dipole are unchecked. About a fifth of the library was added after this comparison: most of its magnets, ordered alloys and semimetals, every crystal of over 24 atoms, and those with Pr, Nd or a noble gas.", "properties": {"valence offset": {"bar": "missed, with a mean error in a change of 0.92 eV, against a bar of 0.35 and 1.76 for predicting no change", "least_change_taken_as_resolved": "0.95 eV"}, "conduction offset": {"bar": "missed, with a mean error in a change of 0.70 eV, against a bar of 0.35 and 1.42 for predicting no change", "least_change_taken_as_resolved": "0.95 eV"}}}, "known_limit": "Our DFT code often warns that a k-mesh, which is shifted off Γ, lacks the crystal's symmetry. For 107 bulk crystals with that warning, the HSE06 gaps were within 0.1 eV of VASP's. Its effect on the slabs is untested.", "no_result": "The band edges of bulk GeSb₄Te₇ couldn't be calculated, so no DFT was run on the interface. The electrons did not reach self-consistency.", "run_times": ["r²SCAN+rVV10 potentials and edges of a bulk crystal in our DFT code, 2 runs (10 to 12 atoms): 16 to 17 s each on 16 vCPUs (AMD EPYC, Intel Xeon).", "HSE06 band edges of a bulk crystal in our DFT code, 2 runs (10 to 12 atoms): 11 to 36 s each on 16 vCPUs (AMD EPYC).", "structure search with the learned potential PET-MAD and D3 (244 atoms): 882 s on 16 vCPUs (AMD EPYC)."]}